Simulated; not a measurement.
{"formula": "FeV4S8", "space_group": "P6_3/mmc", "property": "orbital make-up of the electronic states", "method": {"name": "r²SCAN, with Löwdin's projections of the states", "program": "our DFT code", "known_error": "In our tests on 61 crystals, our DFT code and VASP agreed within 0.05 eV on a centre and 1 point on a share nine times in ten, but another choice of orbitals often changes a share by 10 to 60% of itself, and typically moves a centre by 0.1 eV, or by 0.3 for an early metal's d and 0.7 for a metal's p."}, "notes": ["Our DFT code projects the states on free atoms' orbitals, made orthogonal by Löwdin's method, and our own script averages over energy, so counts and shares are approximate.", "A shell's centre is the mean energy of the middle 80% of its filled states, over all its element's atoms, and its marks are the means around their 10% and 90% points. Its count includes its share of the bonds, so a formally empty shell has one too.", "Energies are from the Fermi level, and states are counted down to −12 eV, or −17 for V 3d and S 3p. A shell may have gaps between its marks, so its centre is a mean and needn't be a level. Weight in a distant band can pull a mark far out, and the centre too.", "Densities of states are of both spins, and are converged to about 5%, except beside narrow peaks and in dips. Those at the Fermi level are averaged over about 0.1 eV, so beside a steep edge they take in its tail.", "The rest of the states lies in shells that aren't named, such as most elements' outer s, or in no orbital, as between the atoms. Most metals' empty p shells aren't projected on, so their neighbours' counts and shares take in part of that weight.", "The remaining notes are on the crystal's structure and ground state.", "r²SCAN can give a metal moments that are too large, or that the real one lacks, and can choose the wrong order."], "caution": "The crystal's structure or ground state is in some doubt; see the notes after the results.", "structure": {"cell": {"a": 6.414, "c": 12.116}, "sites": [["Fe", "2a", 0, 0, 0], ["V", "2b", 0, 0, 0.25], ["V", "6h", 0.4938, 0.9876, 0.25], ["S", "4f", "1/3", "2/3", 0.1267], ["S", "12k", 0.1665, 0.333, 0.6296]], "relaxed_in": "r²SCAN", "starting_structure": "a guess, made by putting other elements into another crystal's structure, and relaxing or resizing it with learned potentials"}, "values": {"filled_shells": {"Fe 3d": {"electrons_per_atom": 6.4, "centre_eV": -3.16, "lower_mark_eV": -5.5, "upper_mark_eV": -0.5}, "V 3d": {"electrons_per_atom": 3.9, "centre_eV": -2.58, "lower_mark_eV": -6.9, "upper_mark_eV": -0.5}, "S 3p": {"electrons_per_atom": 4.5, "centre_eV": -3.88, "lower_mark_eV": -6.1, "upper_mark_eV": -1.8}}, "states_at_the_fermi_level_per_eV_per_atom": 0.1, "mean_states_per_eV_per_atom_in_ranges_from_the_fermi_level": {"−1.5 to 0 eV": 0.48, "−0.3 to 0 eV": 0.27, "0 to 0.3 eV": 0.37, "0 to 1.5 eV": 0.52}, "shares_at_the_fermi_level_percent": {"V 3d": 71, "S 3p": 13, "Fe 3d": 10, "the rest": 6}, "states_at_the_fermi_level_per_eV_per_atom_of_its_element": {"Fe 3d": 0.13, "V 3d": 0.24, "S 3p": 0.023}}, "ground_state": {"method": "r²SCAN", "program": "our DFT code", "energy_above_hull_meV_per_atom": 54, "magnetic_order": "antiferromagnetic"}, "notes_on_the_results": {"notes": ["Within 1.5 eV of the Fermi level the density of states, per eV and atom and averaged over about 0.1 eV, is highest (0.83) at +1.40 eV. Within 1.5 eV of the Fermi level it is lowest (0.10) at the Fermi level.", "The remaining notes are on the crystal's structure and ground state.", "Another structure of this formula, one built by analogy in space group P-1, lies 33 meV per atom below the crystal.", "In its magnetic order, a distortion shifts atoms by up to 0.06 Å, which is averaged out in the structure that is given.", "The ground state's bands, in r²SCAN, touch or overlap only slightly, and that functional can close a real gap."]}, "run_times": {"this_property": ["Our DFT code, r²SCAN single point with density of states (52 atoms, 72 k-points, 360-point k-mesh for the density of states, spin-polarised): 19 min on 16 vCPUs (AMD EPYC)."]}}